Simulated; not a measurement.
{"property": "segregation of a dopant, solute or vacancy to a planar fault", "host": "Ti", "host_structure": "hcp", "fault": "top of the slip by 1/3[-1 2 -1 0] on (1 0 -1 0)", "guest": "Sc on a site of Ti", "series": ["Guests on sites of Ti at the top of the slip by 1/3[-1 2 -1 0] on (1 0 -1 0) in hcp Ti"], "definition": "A segregation energy is that of the cell with the guest at a site, less that with it at the reference, 11.1 Å from the fault's middle. A negative one means that the fault binds the guest. The crystal has slipped by 0.35 of the vector, where its energy is highest, so a negative one lowers the barrier to slip.", "method": "r²SCAN, with plane waves and PAW, in a fixed periodic cell of 144 sites, in which the faults lie 23 Å apart and the guest 11.0 Å from its images. The learned potential PET-MAD, which knows no charge, relaxed 15 starts, with the guest or its neighbours pushed off each site. r²SCAN relaxed every atom, from each ideal site, keeping each start's symmetry, with each atomic plane's centre held sideways. The plane waves faded out smoothly about a cutoff of 360 eV, with Gaussian smearing of 0.2 eV, and energies are taken to zero width. It was relaxed on 3×3×1 k-points, and its energy is on 6×6×2. The DFT code's search for lower electronic states ran on each final structure, on the coarser mesh, and included magnetic ones. PBEsol and RPBE repeated the main sites as single points on r²SCAN's structures, at 330 and 330 eV. The structures were scaled by 0.989 for PBEsol and 1.011 for RPBE, which brings the pure host to that functional's own volume. There is no spin–orbit coupling, and no vibration or temperature. Neighbours are listed out to 3.51 Å, or to 1.22 times the nearest one's distance if that is more.", "known_errors": "These segregation energies haven't been checked against measurements. Wider or longer cells, or denser k-meshes, moved the energies of ten substitutional solutes in nonmagnetic elemental metals by 0.005 eV (5%) on average, and at most by 0.02. Larger cells weren't tried in compounds. A search with three times the starts and no symmetry changed one of 13 cases drawn at random, none of them an interstitial, by over 0.01 eV. That was Ni in TiN, by 0.06, which can leave its site in several directions. A metal's expansion is an estimate, corrected by the finer mesh's stress and a guessed stiffness, and can differ by 0.05 Å from its relaxed structure's.", "doubts": ["Some of these results are doubtful; see the notes after them."], "segregation_energy_on_the_site_nearest_the_fault's_middle_eV": {"PBEsol": -0.142, "RPBE": -0.177}, "sites": [{"height_ang": -0.81, "segregation_energy_eV": {"PBEsol": -0.142, "RPBE": -0.177}, "r2SCAN": {"without_the_guest": {"neighbours_ang": "1 Ti at 2.703, 6 Ti at 2.935, 2 Ti at 2.994, 2 Ti at 3.014, 2 Ti at 3.416", "moment_muB": -0.44}, "neighbours_ang": "1 Ti at 2.757, 1 Ti at 2.978, 2 Ti at 3.004, 2 Ti at 3.015, 1 Ti at 3.085, 2 Ti at 3.095, 2 Ti at 3.099, 2 Ti at 3.358", "move_off_the_site_ang": 0.08, "moment_muB": 0.08}}, {"height_ang": -1.85, "segregation_energy_eV": {"PBEsol": -0.009, "RPBE": -0.028}, "r2SCAN": {"without_the_guest": {"neighbours_ang": "1 Ti at 2.703, 2 Ti at 2.801, 2 Ti at 2.898, 6 Ti at 2.935", "moment_muB": 0.41}, "neighbours_ang": "1 Ti at 2.810, 2 Ti at 2.910, 2 Ti at 2.966, 3 Ti at 3.009, 1 Ti at 3.019, 2 Ti at 3.029", "move_off_the_site_ang": 0.13, "moment_muB": -0.09}}, {"height_ang": -3.42, "r2SCAN": {"without_the_guest": {"neighbours_ang": "2 Ti at 2.801, 4 Ti at 2.898, 2 Ti at 2.936, 2 Ti at 2.957, 2 Ti at 2.994", "moment_muB": 0.0}, "neighbours_ang": "2 Ti at 2.879, 2 Ti at 2.951, 3 Ti at 2.960, 1 Ti at 2.999, 1 Ti at 3.005, 1 Ti at 3.023, 1 Ti at 3.029, 1 Ti at 3.102", "move_off_the_site_ang": 0.03, "moment_muB": 0.02}}, {"height_ang": -9.42, "r2SCAN": {"without_the_guest": {"neighbours_ang": "2 Ti at 2.866, 4 Ti at 2.879, 6 Ti at 2.936", "moment_muB": -0.01}, "neighbours_ang": "2 Ti at 2.926, 4 Ti at 2.938, 4 Ti at 2.986, 2 Ti at 2.992", "move_off_the_site_ang": 0.0, "moment_muB": 0.0}}, {"height_ang": 11.1, "role": "the reference", "stands_at_eV": 0.0, "r2SCAN": {"without_the_guest": {"neighbours_ang": "2 Ti at 2.866, 4 Ti at 2.876, 4 Ti at 2.936, 2 Ti at 2.943", "moment_muB": -0.0}, "neighbours_ang": "2 Ti at 2.925, 4 Ti at 2.935, 2 Ti at 2.984, 4 Ti at 2.993", "move_off_the_site_ang": 0.0, "moment_muB": -0.0}}], "clean_fault_r2SCAN": {"energy_mJ_per_m2": 294, "expansion_along_the_normal_ang": 0.18, "volume_for_each_site_ang3": 17.45}, "perfect_crystal_r2SCAN": {"space_group": "P6_3/mmc (194)", "unstrained_cell_to_which_the_indices_refer": {"a_ang": 2.936, "b_ang": 2.936, "c_ang": 4.639, "alpha": 90.0, "beta": 90.0, "gamma": 120.0}, "bulk_modulus_at_fixed_shape_and_sites_GPa": 117}, "structures_r2SCAN": {"about": "The atoms are those nearest the guest, in Å from it, with z along the fault's normal.", "cell_ang": [[5.872, -9.278, 0.0], [5.872, 9.278, 0.0], [0.44, 0.0, 23.067]], "at_a_height_of_-0.81_ang": ["Sc 0.000 0.000 0.000", "Ti 0.418 0.000 2.725", "Ti 2.976 0.000 -0.091", "Ti -1.538 2.346 -1.074", "Ti -1.538 -2.346 -1.074", "Ti 1.485 2.349 -1.171", "Ti 1.485 -2.349 -1.171", "Ti -3.078 0.000 -0.193", "Ti -1.514 0.000 -2.698", "Ti 1.467 0.000 -2.725", "Ti -1.032 2.390 1.681", "Ti -1.032 -2.390 1.681", "Ti 1.863 2.351 1.509", "Ti 1.863 -2.351 1.509", "Ti -2.521 0.000 2.521", "Ti 3.312 0.000 2.595", "Ti -0.039 2.313 -3.586", "Ti -0.039 -2.313 -3.586", "Ti -0.013 4.581 -0.021", "Ti -0.013 -4.581 -0.021", "Ti 0.436 2.325 4.200", "Ti 0.436 -2.325 4.200", "Ti -4.007 -2.307 1.478", "Ti -4.007 2.307 1.478", "Ti 4.386 0.000 -2.691", "Ti 2.908 2.330 -3.634", "Ti 2.908 -2.330 -3.634", "Ti -1.056 0.000 5.097", "Ti -2.957 -2.318 -3.614", "Ti -2.957 2.318 -3.614"], "at_the_reference": ["Sc 0.000 0.000 0.000", "Ti 0.000 -2.349 -1.742", "Ti 0.000 2.349 -1.742", "Ti -1.521 -2.342 0.903", "Ti -1.521 2.342 0.903", "Ti 1.521 -2.342 0.903", "Ti 1.521 2.342 0.903", "Ti 2.984 0.000 0.011", "Ti -2.984 0.000 0.011", "Ti -1.486 0.000 -2.596", "Ti 1.487 0.000 -2.596", "Ti 1.491 0.000 2.595", "Ti -1.491 0.000 2.595", "Ti 2.914 -2.319 -1.673", "Ti 2.914 2.319 -1.673", "Ti -2.914 -2.318 -1.672", "Ti -2.914 2.318 -1.672", "Ti 0.000 -2.328 3.401", "Ti 0.000 2.328 3.401", "Ti 0.000 4.588 0.002", "Ti 0.000 -4.588 0.002", "Ti -1.479 -2.327 -4.233", "Ti -1.479 2.327 -4.233", "Ti 1.479 -2.327 -4.233", "Ti 1.479 2.327 -4.233", "Ti -2.933 -2.326 3.435", "Ti -2.933 2.326 3.435", "Ti 2.933 -2.325 3.435", "Ti 2.933 2.325 3.435", "Ti 4.403 0.000 2.550"]}, "notes_on_the_results": {"doubts": ["r²SCAN gave the host's atoms moments of up to 0.69 μB, though it isn't a magnet, and magnetised the fault even without a guest. It tends to overstate metals' magnetism."]}, "run_times": ["r²SCAN relaxation of the perfect crystal, in the DFT code (2 atoms): 17 s on 8 vCPUs (AMD EPYC).", "r²SCAN single points of the perfect crystal, in the DFT code (18 atoms): 259 s on 8 vCPUs (AMD EPYC).", "r²SCAN relaxations and single points along a slip, in the DFT code, 2 runs (18 atoms): 1,032 to 3,156 s each on 16 vCPUs (AMD EPYC).", "a search of a guest's sites and forms on the learned potential PET-MAD (144 atoms): 36 s on 16 vCPUs (Intel Xeon).", "r²SCAN runs of the wide cell without a guest, in the DFT code, 2 runs (144 atoms): 130 to 595 s each on 16 vCPUs (AMD EPYC).", "r²SCAN relaxation and single point of a guest at one site, in the DFT code, 4 runs (144 atoms): 8,852 to 10,722 s each on 32 vCPUs (AMD EPYC 9755, Intel Xeon).", "r²SCAN relaxation and single point of a guest at one site, in the DFT code (144 atoms): 345 s on one H100.", "PBEsol search for the perfect crystal's volume, in the DFT code (2 atoms): 5 s on 8 vCPUs (AMD EPYC).", "PBEsol single points on r²SCAN's structures, in the DFT code, 3 runs (144 atoms): 1,139 to 1,199 s each on 16 vCPUs (AMD EPYC 9755, Intel Xeon 6975P-C).", "RPBE search for the perfect crystal's volume, in the DFT code (2 atoms): 7 s on 8 vCPUs (AMD EPYC).", "RPBE single points on r²SCAN's structures, in the DFT code, 3 runs (144 atoms): 1,648 to 1,853 s each on 16 vCPUs (AMD EPYC 9755)."]}